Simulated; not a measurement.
{"property": "nucleation of a metal on a surface: a small cluster, flat against heaped", "metal": "Fe", "atoms": 5, "substrate": "monolayer MoS₂", "series": ["Fe clusters on monolayer MoS₂, by the number of atoms", "Clusters of 5 atoms on monolayer MoS₂, by the metal", "Clusters of 5 Fe atoms, by the substrate"], "slab": "It's one free-standing layer. Its cell has 48 atoms.", "method": "Plane-wave PAW DFT in our DFT code, with a dipole correction, a 2×2 k-mesh and 0.03 eV of Gaussian smearing, from which the energies are extrapolated to none. r²SCAN+rVV10 (cutoff 510 eV) chose the structures. PBEsol (420 eV) and rev-vdW-DF2 (420 eV) relaxed those again wherever they give a value, with no wider search. Each of these has its own lattice constant. In our DFT code each final energy had a search for lower electronic states with collinear spins, which doesn't try every magnetic order. There is no spin–orbit, zero-point or thermal term, and no vibrations were calculated. The free atom is in each method's lowest state, which needn't be the real atom's.", "search": "The learned potentials PET-MAD-S v1.6.0 and PET-OMat-S v1.0.0 (with D3) and a third one relaxed 470 random, grown and altered starts, and any that split or came within 4.3 Å of its periodic image was dropped. r²SCAN+rVV10 at 450 eV on a 1×1 k-mesh shifted off Γ began to relax 24 of their low structures, and went on with 9, of which 5 had the full settings. A potential also chose some of the relaxations' steps, but every structure here ends on DFT's own forces (at most 0.06 eV/Å, or 0.08 in the other relaxed methods).", "definitions": "A cluster is heaped if an atom sits on top of others, or stands over 1.2 Å above one and clearly further from the slab, so an upright one counts. Any other is called flat, and can be tilted, puckered or even three-dimensional. Either may be a saddle. One under which a bond of the slab has parted counts apart, as reacted. Reactions, alloying and defects weren't searched for. But for their difference, the energies are of the lower of flat and heaped, and a positive binding is a gain.", "known_errors": "This method missed our own marks against measurements. In r²SCAN+rVV10, dimers' binding on metals had a median error of 47% (0.09 eV; always guessing the measured median gives 34%), too strong in 6 of 14, with the right sign in 10 of 11 changes over 0.1 eV. Lone atoms' binding, nearly all on metals, had a median error of 26% (0.53 eV; always guessing the measured median gives 15%), too strong in 21 of 26, with the right sign in 48 of 62 changes over 0.1 eV. Whether the flat cluster of six is the lower gave the observed wetting in 50 of 59 pairs, and wrongly said 'wets' in 9 and 'does not wet' in 0, while guessing that metals alone are wetted gets 50. No nitride, silica or passivated face was among these. A search of twice the effort from another seed, on 25 random pairs of this sort, ended over 0.1 eV lower for 8 of 129 structures and as much higher for 1 (by at most 1.2 eV, or 11% of that one's binding against free atoms). It found 6 forms that the first hadn't, and missed 3. With a denser mesh (and a metal one layer thicker) or a wider sheet, the binding per atom of 12 clusters of four against free atoms moved by at most 0.09 eV (2%). Heaped less flat moved by at most 0.11 eV (10% of its mean size), but for one case whose new search missed the lowest heap, by 2.0 eV.", "doubts": ["Some of these results are doubtful; see the notes after them."], "note": "Its flat form's atoms differ in height by 0.9 Å, so that form isn't a level layer.", "energies_eV": {"heaped less flat, for the whole cluster (positive if flat is lower)": {"r²SCAN+rVV10": -0.87, "PBEsol": -0.98, "rev-vdW-DF2": -1.03}, "binding per atom, against lone adatoms": {"r²SCAN+rVV10": 0.78, "PBEsol": 0.82, "rev-vdW-DF2": 0.85}, "binding of the last atom, against a lone adatom": {"r²SCAN+rVV10": 1.13, "PBEsol": 1.11, "rev-vdW-DF2": 1.15}, "energy per atom over the bulk metal": {"r²SCAN+rVV10": 2.04, "PBEsol": 1.96, "rev-vdW-DF2": 1.9}, "binding per atom, against free atoms": {"r²SCAN+rVV10": 2.84, "PBEsol": 3.7, "rev-vdW-DF2": 3.13}, "binding against two clusters, of 3 and 2 atoms": {"r²SCAN+rVV10": 2.2, "PBEsol": 2.11, "rev-vdW-DF2": 2.26}}, "agreement_on_the_sign": {"heaped less flat, for the whole cluster (positive if flat is lower)": "all 3 methods agree", "binding per atom, against lone adatoms": "all 3 methods agree"}, "reacted_over_the_lowest_intact_in_r²SCAN+rVV10_eV": -1.03, "structures_in_r²SCAN+rVV10": {"surface_cell_ang": [[12.69, 0.0], [6.34, 10.99]], "flat": {"shape": "three-dimensional", "raised_atoms": 0, "distances_between_neighbours_ang": [2.34, 2.36, 2.39, 2.41, 2.42, 2.55, 2.59], "each_atom's_nearest_in_the_slab_ang": ["S 2.21, S 2.32, S 2.49", "S 2.26", "S 2.33", "S 2.45", "S 2.19, S 2.28, S 2.47"], "heights_over_the_clean_slab's_highest_atom_but_H_ang": [1.39, 2.13, 2.25, 2.14, 1.35], "largest_move_of_a_slab_atom_but_H_ang": 0.16, "bader_charge_e": 1.7, "atoms'_Hirshfeld_moments_muB": [2.9, 3.3, 3.4, 3.4, 2.9], "moment_of_the_cell_muB": 16.0, "highest_filled_and_lowest_empty_level_on_the_mesh_from_the_vacuum_eV": [-4.25, -4.0], "binding_within_the_cluster_lifted_off_and_frozen_eV": 8.9, "binding_of_that_frozen_cluster_to_the_slab_eV": 4.45, "distance_to_its_periodic_image_ang": 8.6, "atoms_from_its_middle_ang": ["Fe -1.69 1.93 -0.46", "Fe 0.47 0.72 0.28", "Fe -1.62 -0.32 0.39", "Fe 0.40 -1.64 0.28", "Fe 2.45 -0.69 -0.50"], "nearest_slab_atoms_ang": ["S 1.07 0.32 -1.87", "S -0.35 3.00 -1.85", "S 2.75 -2.56 -1.77", "S -1.99 0.11 -1.86", "S -0.37 -2.51 -1.87", "S 4.34 0.22 -1.79", "S -3.52 2.95 -1.80", "Mo 2.75 -0.70 -3.40", "Mo -1.96 2.05 -3.44"]}, "heaped": {"shape": "three-dimensional", "raised_atoms": 1, "distances_between_neighbours_ang": [2.31, 2.31, 2.32, 2.39, 2.39, 2.42, 2.61, 2.61, 2.76], "each_atom's_nearest_in_the_slab_ang": ["S 3.61", "S 2.20, S 2.20, S 2.37", "S 2.18, S 2.18", "S 2.20, S 2.21, S 2.37", "S 2.33"], "heights_over_the_clean_slab's_highest_atom_but_H_ang": [3.1, 1.27, 1.36, 1.27, 2.24], "largest_move_of_a_slab_atom_but_H_ang": 0.1, "bader_charge_e": 1.75, "atoms'_Hirshfeld_moments_muB": [3.2, 2.2, 2.4, 2.2, 3.0], "moment_of_the_cell_muB": 12.0, "highest_filled_and_lowest_empty_level_on_the_mesh_from_the_vacuum_eV": [-4.13, -3.78], "binding_within_the_cluster_lifted_off_and_frozen_eV": 10.48, "binding_of_that_frozen_cluster_to_the_slab_eV": 3.74, "distance_to_its_periodic_image_ang": 9.6, "atoms_from_its_middle_ang": ["Fe -0.36 0.21 1.25", "Fe 0.92 1.07 -0.58", "Fe -1.69 0.97 -0.48", "Fe -0.47 -1.33 -0.58", "Fe 1.60 -0.92 0.39"], "nearest_slab_atoms_ang": ["S -0.50 2.17 -1.86", "S -2.13 -0.66 -1.87", "S 1.17 -0.68 -1.89", "S 2.66 2.11 -1.78", "S -0.50 -3.36 -1.78", "S -3.65 2.11 -1.79", "Mo 1.12 1.22 -3.46", "Mo -0.50 -1.58 -3.46", "Mo -2.11 1.22 -3.44"]}, "reacted": {"shape": "three-dimensional", "distances_between_neighbours_ang": [2.22, 2.45, 2.5, 2.53, 2.53, 2.57, 2.57], "each_atom's_nearest_in_the_slab_ang": ["S 2.17, S 2.17, S 2.17", "S 2.22, S 2.25", "S 2.33", "S 2.52", "S 2.22, S 2.25"], "heights_over_the_clean_slab's_highest_atom_but_H_ang": [1.15, 1.38, 0.43, 3.19, 1.37], "slab_bonds_parted": {"Mo–S": 3}, "largest_move_of_a_slab_atom_but_H_ang": 2.68, "bader_charge_e": 2.56, "atoms'_Hirshfeld_moments_muB": [2.5, 2.9, 3.2, 3.4, 2.9], "moment_of_the_cell_muB": 14.0, "highest_filled_and_lowest_empty_level_on_the_mesh_from_the_vacuum_eV": [-4.29, -3.92], "distance_to_its_periodic_image_ang": 8.3, "atoms_from_its_middle_ang": ["Fe -0.50 0.29 -0.35", "Fe 0.77 -1.88 -0.13", "Fe -2.53 1.46 -1.07", "Fe 0.25 -0.14 1.69", "Fe 2.02 0.28 -0.13"], "nearest_slab_atoms_ang": ["S 0.84 1.43 -1.62", "S -0.82 -1.45 -1.62", "S -1.88 1.08 1.13", "S 2.54 -1.47 -1.45", "S 4.03 1.33 -1.49", "S 0.86 -4.16 -1.49", "Mo -3.88 0.44 -3.17", "Mo -2.32 3.14 -3.17", "Mo -0.76 0.43 -3.16", "S -5.38 1.34 -1.53", "S -3.85 3.99 -1.53", "Mo 2.46 0.41 -3.11", "Mo 0.88 -2.34 -3.11", "S -3.85 -1.38 -1.59", "S -0.73 4.03 -1.59"]}}, "lone_adatom": {"binding_against_the_free_atom_eV": {"r²SCAN+rVV10": 2.07, "PBEsol": 2.87, "rev-vdW-DF2": 2.28}, "in_r²SCAN+rVV10": {"each_atom's_nearest_in_the_slab_ang": ["S 2.14, S 2.14, S 2.14"], "heights_over_the_clean_slab's_highest_atom_but_H_ang": [1.0], "largest_move_of_a_slab_atom_but_H_ang": 0.16, "bader_charge_e": 0.72, "atoms'_Hirshfeld_moments_muB": [2.4], "moment_of_the_cell_muB": 2.0, "highest_filled_and_lowest_empty_level_on_the_mesh_from_the_vacuum_eV": [-4.88, -3.93]}}, "free_atom's_unpaired_electrons": {"r²SCAN+rVV10": 4.0, "PBEsol": 4.0, "rev-vdW-DF2": 4.0, "HSE06+D3(BJ)": 4.0, "r²SCAN+rVV10 in VASP": 4.0}, "bulk_metal_cohesive_energy_eV": {"r²SCAN+rVV10": 4.88, "PBEsol": 5.66, "rev-vdW-DF2": 5.03}, "clean_slab_in_r²SCAN+rVV10": {"band_edges_from_the_vacuum_on_a_3x3_mesh_through_Gamma_eV": [-6.16, -4.39]}, "other_runs": "Those of the lone adatom, the clean slab and the other references are in this pair's record of two atoms, and each smaller cluster's in its own.", "notes_on_the_results": {"doubts": ["With 2, 3 and 5 Fe a reacted structure lies lower in r²SCAN+rVV10, so the intact ones that the energies use are only metastable."]}, "run_times": ["relaxations with a learned potential, and not DFT, 5 runs (53 atoms): 1 to 18 s each on one shared H100.", "search for a cluster's structures on the learned potential PET-MAD-S v1.6.0 (53 atoms): 281 s on 8 vCPUs (AMD EPYC).", "search for a cluster's structures on the learned potential PET-OMat-S v1.0.0 (53 atoms): 246 s on 8 vCPUs (AMD EPYC).", "r²SCAN+rVV10 points of a first look at a cluster, in our DFT code, 10 runs (53 atoms): 96 to 460 s each on 8 vCPUs (AMD EPYC 9755, Intel Xeon).", "r²SCAN+rVV10 points of a first look at a cluster (first steps chosen on PET-MAD-S v1.6.0, corrected to them), in our DFT code, 10 runs (53 atoms): 136 to 379 s each on 8 vCPUs (AMD EPYC 9755, Intel Xeon).", "r²SCAN+rVV10 points of a first look at a cluster (first steps chosen on PET-OMat-S v1.0.0, corrected to them), in our DFT code, 4 runs (53 atoms): 138 to 288 s each on 8 vCPUs (AMD EPYC 9755).", "r²SCAN+rVV10 points that relax a cluster, in our DFT code, 4 runs (53 atoms): 104 to 260 s each on 8 vCPUs (AMD EPYC 9755, Intel Xeon).", "r²SCAN+rVV10 points that relax a cluster (first steps chosen on PET-MAD-S v1.6.0, corrected to them), in our DFT code, 4 runs (53 atoms): 575 to 851 s each on 8 vCPUs (AMD EPYC 9755).", "r²SCAN+rVV10 points that relax a cluster (first steps chosen on PET-OMat-S v1.0.0, corrected to them), in our DFT code (53 atoms): 152 s on 8 vCPUs (AMD EPYC 9755).", "r²SCAN+rVV10 points that relax a cluster, with the search for lower states, in our DFT code, 4 runs (53 atoms): 1,487 to 4,509 s each on 16 vCPUs (Intel Xeon, Intel Xeon 6975P-C).", "r²SCAN+rVV10 points that relax a cluster, with the search for lower states (first steps chosen on PET-MAD-S v1.6.0, corrected to them), in our DFT code (53 atoms): 1,232 s on 16 vCPUs (AMD EPYC).", "PBEsol points that relax a cluster, with the search for lower states, in our DFT code, 3 runs (53 atoms): 353 to 510 s each on 16 vCPUs (Intel Xeon, Intel Xeon 6975P-C).", "rev-vdW-DF2 points that relax a cluster, with the search for lower states, in our DFT code, 2 runs (53 atoms): 499 to 738 s each on 16 vCPUs (AMD EPYC, Intel Xeon).", "r²SCAN+rVV10 single points of a cluster lifted off its slab, with the search for lower states, in our DFT code, 2 runs (5 atoms): 682 to 1,221 s each on 8 vCPUs (AMD EPYC 9755)."]}